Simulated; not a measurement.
{"title": "Ordered monolayers of R–COOH (R = biphenyl-4-yl) on bare Cu(111)", "method": "Plane-wave PAW DFT in VASP 6.6.1, at 0 K with no vibrations. rev-vdW-DF2 relaxed the structures, and r²SCAN+rVV10, optB88-vdW and BEEF-vdW are single points on those. The three vdW-DFs use VASP's recommended PAW datasets at 500 eV, and r²SCAN+rVV10 harder ones at 600 eV. The single points have real-space projectors, a dipole correction and on a metal a finer mesh of k-points than the relaxations. Smearing is Gaussian, of 0.15 eV on a metal and otherwise 0.03, and energies are extrapolated to none. At each density, rigid molecules with extended chains were packed from random starts, the learned potential PET-MAD-S with D3 relaxed and varied the best of those, and DFT relaxed the lowest few. The free molecule is the lowest of up to four conformers, with its chain extended.", "known_errors": "This kind of calculation missed our marks against measured monolayers, each of which was compared at its measured density, or else at the one with the lowest energy per molecule. For 33 layers the change of work function was off by 0.5 to 0.6 eV (69 to 87%, by the functional), mostly too negative, which is about as poor as guessing one value. Only 8 of those were measured from a clean face, and there rev-vdW-DF2 was off by 0.4 eV (56%). The tilts of 22 were off by 23° (109%), mostly too large. The thicknesses of 13 were off by 18%, and the densities of 18 by 19%, both mostly too small. The energies are unchecked. A second, harder search of 55 random layers found a packing over 0.1 eV lower for 3 of them, by up to 0.3 eV (16%). It moved their changes of work function, which depend strongly on the packing, by about 0.14 eV (12%) on average, and by up to 1.6 eV. Finer k-points moved 16 layers' energies by at most 0.02 eV (0.3% on average). The layer is a perfect crystal with at most three molecules in its cell, on a flat face. So small a cell can space the heads unevenly, which overstates a layer's crowding. A real layer has disordered chains, domains and pinholes, and may rebuild the face, as thiolates do on Cu, Ag and Au by binding adatoms. The search started from the stated form of the head, with acidic protons free to move, so another form may be lower. No barrier to forming the layer, or to its falling apart, was calculated. The energies leave out the entropy that a gas loses on binding, and any solvent, so they don't by themselves say which density forms. ", "face": {"name": "bare Cu(111)", "made": "The slab was cut from the bulk crystal, with 4 atomic layers. The lowest 2 are held at the bulk's places. It keeps the lattice constants of r²SCAN+rVV10, and was relaxed again in each layer's own cell."}, "molecule": {"formula": "C₁₃H₁₀O₂", "smiles": "OC(=O)c1ccc(cc1)c1ccccc1", "R": "biphenyl-4-yl"}, "equation": "R–COOH → RCOO* + ½ H₂", "notation": "* marks what is on the face, and a negative energy is downhill from the clean face and the gas. A tilt is from the face's normal, and the thickness runs from the clean face's highest atom to each molecule's highest, both other than H, and is averaged over the cell's molecules. The change of work function is that of the vacuum level over the face, against that under the slab.", "layers": [{"molecules_per_nm²": 5.21, "area_per_molecule_Å²": 19.2, "molecules_in_the_cell": 2, "k_points": "7×7", "energy_of_the_equation_per_molecule_eV": {"rev-vdW-DF2": -1.13, "r²SCAN+rVV10": -1.42, "optB88-vdW": -1.52, "BEEF-vdW": -0.44}, "energy_per_area_in_rev-vdW-DF2_eV_per_nm²": -5.9, "change_of_work_function_eV": {"rev-vdW-DF2": -1.78, "r²SCAN+rVV10": -1.87, "optB88-vdW": -1.67, "BEEF-vdW": -1.62}, "work_function_of_the_clean_slab_eV": {"rev-vdW-DF2": 5.08, "r²SCAN+rVV10": 4.97, "optB88-vdW": 5.09, "BEEF-vdW": 4.99}, "tilt_of_each_tail_degrees": [5, 4], "thickness_Å": 11.1, "each_molecule's_bonds_to_the_face_Å": ["O–Cu 1.97, O–Cu 2.03", "O–Cu 2.02, O–Cu 2.15, O–Cu 2.19"], "packings_relaxed_with_the_potential": 80, "DFT's_other_packings_above_it_eV_per_molecule": [0.01, 0.03]}, {"molecules_per_nm²": 4.55, "area_per_molecule_Å²": 22.0, "molecules_in_the_cell": 2, "k_points": "5×8", "energy_of_the_equation_per_molecule_eV": {"rev-vdW-DF2": -1.27, "r²SCAN+rVV10": -1.51, "optB88-vdW": -1.66, "BEEF-vdW": -0.94}, "energy_per_area_in_rev-vdW-DF2_eV_per_nm²": -5.8, "change_of_work_function_eV": {"rev-vdW-DF2": -1.4, "r²SCAN+rVV10": -1.47, "optB88-vdW": -1.31, "BEEF-vdW": -1.24}, "work_function_of_the_clean_slab_eV": {"rev-vdW-DF2": 5.07, "r²SCAN+rVV10": 4.96, "optB88-vdW": 5.09, "BEEF-vdW": 4.99}, "tilt_of_each_tail_degrees": [2, 2], "thickness_Å": 11.2, "each_molecule's_bonds_to_the_face_Å": ["O–Cu 1.99, O–Cu 1.99", "O–Cu 1.99, O–Cu 1.99"], "packings_relaxed_with_the_potential": 80, "DFT's_other_packings_above_it_eV_per_molecule": [0.01, 0.01]}, {"molecules_per_nm²": 3.64, "area_per_molecule_Å²": 27.4, "molecules_in_the_cell": 1, "k_points": "7×10", "energy_of_the_equation_per_molecule_eV": {"rev-vdW-DF2": -1.18, "r²SCAN+rVV10": -1.44, "optB88-vdW": -1.54, "BEEF-vdW": -0.84}, "energy_per_area_in_rev-vdW-DF2_eV_per_nm²": -4.3, "change_of_work_function_eV": {"rev-vdW-DF2": -1.21, "r²SCAN+rVV10": -1.28, "optB88-vdW": -1.17, "BEEF-vdW": -1.07}, "work_function_of_the_clean_slab_eV": {"rev-vdW-DF2": 5.07, "r²SCAN+rVV10": 4.95, "optB88-vdW": 5.08, "BEEF-vdW": 4.99}, "tilt_of_each_tail_degrees": [36], "thickness_Å": 9.6, "each_molecule's_bonds_to_the_face_Å": ["O–Cu 2.01, O–Cu 2.01"], "packings_relaxed_with_the_potential": 60, "DFT's_other_packings_above_it_eV_per_molecule": [0.01, 0.01]}], "between_the_densities": {"molecules_per_nm²_with_the_lowest_energy_per_molecule": {"rev-vdW-DF2": 4.55, "r²SCAN+rVV10": 4.55, "optB88-vdW": 4.55, "BEEF-vdW": 4.55}, "one_density_is_within_0.05_eV_of_the_lowest_in_every_method": true, "energy_of_each_added_molecule_eV": {"from 3.64 to 4.55 per nm²": {"rev-vdW-DF2": -1.6, "r²SCAN+rVV10": -1.8, "optB88-vdW": -2.1, "BEEF-vdW": -1.4}, "from 4.55 to 5.21 per nm²": {"rev-vdW-DF2": -0.1, "r²SCAN+rVV10": -0.8, "optB88-vdW": -0.6, "BEEF-vdW": 3.1}}, "note": "An added molecule's energy is a small difference between two layers, which magnifies their errors several times."}, "structure_of_one_layer": {"molecules_per_nm²": 4.55, "cell_Å": [[0.0, 8.721, 0.0], [-5.035, 0.0, 0.0], [0.0, 0.0, 36.0]], "atoms_Å": ["Cu -2.52 5.81 1.00 held", "Cu -1.26 5.09 3.06 held", "Cu 0.02 4.35 5.18", "Cu -3.78 3.60 7.32", "Cu -2.52 1.45 1.00 held", "Cu -1.26 0.73 3.06 held", "Cu 0.01 -0.03 5.13", "Cu -3.77 7.96 7.32", "Cu -1.26 3.63 1.00 held", "Cu 0.00 2.91 3.06 held", "Cu -3.76 2.17 5.16", "Cu -2.48 1.42 7.28", "Cu 0.00 5.81 1.00 held", "Cu -3.78 5.09 3.06 held", "Cu -2.53 4.33 5.13", "Cu -1.26 3.59 7.14", "Cu -1.26 7.99 1.00 held", "Cu 0.00 7.27 3.06 held", "Cu -3.79 6.53 5.16", "Cu -2.53 5.77 7.14", "Cu 0.00 1.45 1.00 held", "Cu -3.78 0.73 3.06 held", "Cu -2.54 -0.01 5.18", "Cu -1.26 7.95 7.14", "Cu -3.78 3.63 1.00 held", "Cu -2.52 2.91 3.06 held", "Cu -1.26 2.15 5.12", "Cu 0.02 1.41 7.14", "Cu -3.78 7.99 1.00 held", "Cu -2.52 7.27 3.06 held", "Cu -1.26 6.51 5.12", "Cu -0.04 5.78 7.28", "O -2.15 1.71 9.22", "C -2.83 2.60 9.85", "O -3.61 3.44 9.30", "C -2.70 2.64 11.33", "C -3.60 3.40 12.09", "C -3.53 3.38 13.48", "C -2.54 2.64 14.14", "C -1.62 1.90 13.38", "C -1.70 1.89 11.98", "C -2.51 2.60 15.63", "C -3.46 1.85 16.34", "C -3.44 1.82 17.73", "C -2.47 2.54 18.44", "C -1.53 3.31 17.74", "C -1.54 3.33 16.35", "H -4.36 3.98 11.57", "H -4.25 3.96 14.06", "H -0.84 1.32 13.87", "H -1.00 1.30 11.39", "H -4.22 1.29 15.80", "H -4.18 1.22 18.26", "H -2.46 2.52 19.53", "H -0.78 3.88 18.28", "H -0.80 3.93 15.81", "O 1.10 7.81 9.30", "C 0.31 6.96 9.85", "O -0.37 6.08 9.22", "C 0.19 7.00 11.33", "C -0.81 6.25 11.98", "C -0.89 6.27 13.38", "C 0.03 7.00 14.14", "C 1.02 7.75 13.48", "C 1.09 7.76 12.09", "C 0.00 6.97 15.63", "C 0.95 6.21 16.33", "C 0.93 6.17 17.73", "C -0.02 6.90 18.44", "C -0.96 7.67 17.75", "C -0.96 7.70 16.35", "H -1.51 5.66 11.39", "H -1.67 5.68 13.88", "H 1.74 8.33 14.06", "H 1.85 8.35 11.57", "H 1.71 5.64 15.79", "H 1.68 5.56 18.26", "H -0.03 6.88 19.53", "H -1.71 8.25 18.29", "H -1.70 8.30 15.82"]}, "run_times": ["rev-vdW-DF2 relaxation of a molecule in VASP, with the learned potential PET-MAD-S choosing the steps, 2 runs (25 atoms): 323 to 347 s each on 32 vCPUs (AMD EPYC).", "single points of a molecule in VASP, in rev-vdW-DF2, optB88-vdW, BEEF-vdW (25 atoms): 504 s on 32 vCPUs (AMD EPYC).", "single points of a molecule in VASP, in r²SCAN+rVV10 (25 atoms): 459 s on 32 vCPUs (AMD EPYC).", "rev-vdW-DF2 relaxation of a molecule in VASP, with the learned potential PET-MAD-S choosing the steps (2 atoms): 160 s on 8 vCPUs (AMD EPYC).", "single points of a molecule in VASP, in rev-vdW-DF2, optB88-vdW, BEEF-vdW (2 atoms): 206 s on 8 vCPUs (AMD EPYC).", "single points of a molecule in VASP, in r²SCAN+rVV10 (2 atoms): 183 s on 8 vCPUs (AMD EPYC).", "search over packings with the learned potential PET-MAD-S and D3, 2 runs (76 to 80 atoms): 405 to 436 s each on 32 vCPUs (AMD EPYC, Intel Xeon).", "rev-vdW-DF2 relaxation in VASP, with the learned potential PET-MAD-S choosing the steps, 6 runs (76 to 80 atoms): 1,322 to 3,847 s each on 32 vCPUs (AMD EPYC).", "rev-vdW-DF2 relaxation in VASP, with the learned potential PET-MAD-S choosing the steps, 10 runs (20 to 44 atoms): 426 to 1,816 s each on 16 vCPUs (AMD EPYC, Intel Xeon).", "single points in VASP, in rev-vdW-DF2, optB88-vdW, BEEF-vdW, 3 runs (76 to 80 atoms): 2,815 to 3,744 s each on 32 vCPUs (AMD EPYC).", "single points in VASP, in r²SCAN+rVV10, 6 runs (20 to 80 atoms): 846 to 3,334 s each on 32 vCPUs (AMD EPYC).", "single points in VASP, in rev-vdW-DF2, with spin, 2 runs (76 to 80 atoms): 1,000 to 1,306 s each on 32 vCPUs (AMD EPYC).", "single points in VASP, in rev-vdW-DF2, optB88-vdW, BEEF-vdW, 5 runs (20 to 44 atoms): 1,740 to 3,795 s each on 16 vCPUs (AMD EPYC, Intel Xeon).", "search over packings with the learned potential PET-MAD-S and D3 (44 atoms): 236 s on 16 vCPUs (Intel Xeon).", "single points in VASP, in rev-vdW-DF2, with spin (44 atoms): 981 s on 16 vCPUs (AMD EPYC)."]}